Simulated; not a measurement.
{"series": "Wet etching by water, helped by H₃PO₄, with 3 further water molecules: Si–GeH₃, with H or OH on the centre", "what_changes": "the number of OH groups on the centre", "about": "These values are gathered from the members' own records, and the series may have further members that aren't given here. A pair of members is compared in the methods that have both. The methods disagree on it if two put it in opposite orders, each by more than any stated margin, and it's otherwise too close to tell if one is within that margin. Signs are counted likewise. A percentage is null where the mean size is within the margin. Agreement between methods doesn't show that they're right.", "quantities": [{"quantity": "the free-energy barrier at 25 °C, in kJ/mol, as the largest rise from the separate reactants, their complex or an intermediate", "methods_and_checks": ["Each cluster is a free molecule, whose name gives the bond that breaks after a dash, or as atoms 1 and 2 of its SMILES, and one step's rate isn't a film's etch rate. The functionals' values are def2-TZVPD single points by PySCF 2.15.1, in SMD water unless another continuum is named, on B3LYP-D4's structures, which a learned potential proposed, and with B3LYP-D4's vibrations. Any CCSD(T) is Psi4 1.11's DLPNO, with MP2's correction to the basis limit and ωB97M-V's solvation. The separate reactants are the cluster alone, and the etchant with its waters, each at 1 mol/L but for water, which is pure. Every method's barrier is along the path whose top is the lowest found by ωB97M-V, though it may start from a minimum beside that path, and every method's highest free energy is on that same path, which needn't be the lowest by the other methods. These calculations missed their check against measurements. ωB97M-V's barriers are 13 kJ/mol (17%) off on average for molecules in water, and order 49 of 53 clearly different pairs rightly, but its differences are about as far off as the measured ones are large. Against films' etch rates it's 27 kJ/mol (30%) off for Si, Ge and their compounds, and 44 (54%) too low for metals' oxides. It orders only 24 of 35 clear pairs of films rightly, and wrongly makes nitride faster than silica in dilute HF, and Ge slower than Si in H₂O₂.", "Water's own path also runs in such a bath, so a barrier above water's doesn't mean that this etchant slows the step."], "members": [{"member": "SiH₃–GeH₃", "note": "Direct.", "ωB97M-V": 120.1, "PBE0-D3(BJ)": 116.5, "r²SCAN-D4": 115.5, "LC-ωPBE-D3(BJ)": 133.2, "ωB97M-V in C-PCM": 127.9}, {"member": "SiH₂(OH)–GeH₃", "note": "Direct.", "ωB97M-V": 98.2, "PBE0-D3(BJ)": 97.0, "r²SCAN-D4": 92.9, "LC-ωPBE-D3(BJ)": 114.4, "ωB97M-V in C-PCM": 106.4}, {"member": "SiH(OH)₂–GeH₃", "note": "Associative.", "ωB97M-V": 87.2, "PBE0-D3(BJ)": 81.2, "r²SCAN-D4": 76.4, "LC-ωPBE-D3(BJ)": 100.8, "ωB97M-V in C-PCM": 85.3}, {"member": "Si(OH)₃–GeH₃", "note": "Associative.", "ωB97M-V": 89.7, "PBE0-D3(BJ)": 84.9, "r²SCAN-D4": 80.5, "LC-ωPBE-D3(BJ)": 102.3, "ωB97M-V in C-PCM": 86.7}], "agreement": {"margin": 4.0, "all methods": {"on_each_member's_sign": {"agree": 4, "disagree": 0}, "on_each_pair's_order": {"agree": 5, "disagree": 0, "too_close_to_tell": 1}}, "PBE0-D3(BJ) against ωB97M-V": {"on_each_member's_sign": {"agree": 4, "disagree": 0}, "on_each_pair's_order": {"agree": 5, "disagree": 0, "too_close_to_tell": 1}, "mean_difference": -3.9, "mean_absolute_difference_as_percent_of_the_mean_size": 3.9, "mean_absolute_difference_in_changes_between_members_as_percent_of_their_mean_size": 14.6}, "r²SCAN-D4 against ωB97M-V": {"on_each_member's_sign": {"agree": 4, "disagree": 0}, "on_each_pair's_order": {"agree": 5, "disagree": 0, "too_close_to_tell": 1}, "mean_difference": -7.47, "mean_absolute_difference_as_percent_of_the_mean_size": 7.6, "mean_absolute_difference_in_changes_between_members_as_percent_of_their_mean_size": 21.0}, "LC-ωPBE-D3(BJ) against ωB97M-V": {"on_each_member's_sign": {"agree": 4, "disagree": 0}, "on_each_pair's_order": {"agree": 5, "disagree": 0, "too_close_to_tell": 1}, "mean_difference": 13.9, "mean_absolute_difference_as_percent_of_the_mean_size": 14.0, "mean_absolute_difference_in_changes_between_members_as_percent_of_their_mean_size": 10.5}, "ωB97M-V in C-PCM against ωB97M-V": {"on_each_member's_sign": {"agree": 4, "disagree": 0}, "on_each_pair's_order": {"agree": 5, "disagree": 0, "too_close_to_tell": 1}, "mean_difference": 2.78, "mean_absolute_difference_as_percent_of_the_mean_size": 5.3, "mean_absolute_difference_in_changes_between_members_as_percent_of_their_mean_size": 40.4}}}, {"quantity": "the path's highest free energy above the separate reactants at 25 °C, in kJ/mol", "methods_and_checks": ["Each cluster is a free molecule, whose name gives the bond that breaks after a dash, or as atoms 1 and 2 of its SMILES, and one step's rate isn't a film's etch rate. The functionals' values are def2-TZVPD single points by PySCF 2.15.1, in SMD water unless another continuum is named, on B3LYP-D4's structures, which a learned potential proposed, and with B3LYP-D4's vibrations. Any CCSD(T) is Psi4 1.11's DLPNO, with MP2's correction to the basis limit and ωB97M-V's solvation. The separate reactants are the cluster alone, and the etchant with its waters, each at 1 mol/L but for water, which is pure. Every method's barrier is along the path whose top is the lowest found by ωB97M-V, though it may start from a minimum beside that path, and every method's highest free energy is on that same path, which needn't be the lowest by the other methods. These calculations missed their check against measurements. ωB97M-V's barriers are 13 kJ/mol (17%) off on average for molecules in water, and order 49 of 53 clearly different pairs rightly, but its differences are about as far off as the measured ones are large. Against films' etch rates it's 27 kJ/mol (30%) off for Si, Ge and their compounds, and 44 (54%) too low for metals' oxides. It orders only 24 of 35 clear pairs of films rightly, and wrongly makes nitride faster than silica in dilute HF, and Ge slower than Si in H₂O₂.", "Water's own path also runs in such a bath, so a barrier above water's doesn't mean that this etchant slows the step."], "members": [{"member": "SiH₃–GeH₃", "ωB97M-V": 120.1, "PBE0-D3(BJ)": 116.5, "r²SCAN-D4": 115.5, "LC-ωPBE-D3(BJ)": 133.2, "ωB97M-V in C-PCM": 127.9}, {"member": "SiH₂(OH)–GeH₃", "ωB97M-V": 98.2, "PBE0-D3(BJ)": 97.0, "r²SCAN-D4": 92.9, "LC-ωPBE-D3(BJ)": 114.4, "ωB97M-V in C-PCM": 106.4}, {"member": "SiH(OH)₂–GeH₃", "ωB97M-V": 87.2, "PBE0-D3(BJ)": 81.2, "r²SCAN-D4": 76.4, "LC-ωPBE-D3(BJ)": 100.8, "ωB97M-V in C-PCM": 85.3}, {"member": "Si(OH)₃–GeH₃", "ωB97M-V": 89.7, "PBE0-D3(BJ)": 84.9, "r²SCAN-D4": 80.5, "LC-ωPBE-D3(BJ)": 102.3, "ωB97M-V in C-PCM": 86.7}], "agreement": {"margin": 4.0, "all methods": {"on_each_member's_sign": {"agree": 4, "disagree": 0}, "on_each_pair's_order": {"agree": 5, "disagree": 0, "too_close_to_tell": 1}}, "PBE0-D3(BJ) against ωB97M-V": {"on_each_member's_sign": {"agree": 4, "disagree": 0}, "on_each_pair's_order": {"agree": 5, "disagree": 0, "too_close_to_tell": 1}, "mean_difference": -3.9, "mean_absolute_difference_as_percent_of_the_mean_size": 3.9, "mean_absolute_difference_in_changes_between_members_as_percent_of_their_mean_size": 14.6}, "r²SCAN-D4 against ωB97M-V": {"on_each_member's_sign": {"agree": 4, "disagree": 0}, "on_each_pair's_order": {"agree": 5, "disagree": 0, "too_close_to_tell": 1}, "mean_difference": -7.47, "mean_absolute_difference_as_percent_of_the_mean_size": 7.6, "mean_absolute_difference_in_changes_between_members_as_percent_of_their_mean_size": 21.0}, "LC-ωPBE-D3(BJ) against ωB97M-V": {"on_each_member's_sign": {"agree": 4, "disagree": 0}, "on_each_pair's_order": {"agree": 5, "disagree": 0, "too_close_to_tell": 1}, "mean_difference": 13.9, "mean_absolute_difference_as_percent_of_the_mean_size": 14.0, "mean_absolute_difference_in_changes_between_members_as_percent_of_their_mean_size": 10.5}, "ωB97M-V in C-PCM against ωB97M-V": {"on_each_member's_sign": {"agree": 4, "disagree": 0}, "on_each_pair's_order": {"agree": 5, "disagree": 0, "too_close_to_tell": 1}, "mean_difference": 2.78, "mean_absolute_difference_as_percent_of_the_mean_size": 5.3, "mean_absolute_difference_in_changes_between_members_as_percent_of_their_mean_size": 40.4}}}]}